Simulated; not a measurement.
{"material": "epitaxial SrZrO₃ on Ge(001), with 4 added O atoms", "what": "A dielectric film's permittivity, and the inverse capacitance of its ideal interface, calculated in r²SCAN+rVV10", "check_against_measurements": "Neither the interface capacitance nor the permittivity was checked against measurements on such a channel. On six capacitors the same method's interface capacitance failed its check, doing worse than guessing. So it is only this model interface's, and shouldn't be taken for a real device's.", "starting_cell": "A slab has 20 Å of the channel, at r²SCAN's lattice from VASP, under 16 Å of the insulator, in a cell of 65 Å² with vacuum on both sides. Hydrogen closes the channel's back, and one of its deep planes is held. The film's crystal is of the Pnma type, strained in the plane by -2.1%. The channel's top atoms form rows of dimers, with half a layer of Sr in their troughs, and the film begins and ends with a plane of its alkaline-earth oxide. The interface has no added oxygen, or one O on each atom of a dimer (four a cell), or one within each dimer too (six). Each was started at three shifts. r²SCAN in our DFT code (PAW, 500 eV) relaxed 9 slabs, to 0.04 eV/Å. The lowest sound one with each amount of oxygen is kept. This one is 0.4 eV above the lowest that was kept, in r²SCAN, with oxygen priced where Ge and quartz-like GeO₂ coexist. The runs that made it aren't among those below.", "relaxation": "r²SCAN+rVV10 in our DFT code relaxed that cell again, to 0.01 eV/Å, on r²SCAN's lattice, at which it leaves the channel in slight tension (about 0.6% in Ge), with no spin and with only its lowest 3 Å held. No atom moved more than 0.36 Å. It wasn't searched for unstable modes.", "warnings": ["The channel is only about 2 to 3 nm thick, so it is a quantum well and not a wafer's inversion layer. The inverse capacitance includes the carriers' depth in it, and so depends on its thickness, on their sign and density, and on whether the interface holds them. In many such cells they spread through the whole well.", "The k-mesh is too coarse to resolve the subbands away from Γ, or any other valleys, and there is no spin–orbit coupling. Neither effect was tested."], "definitions": "The permittivity is along the film's normal. For a film of thickness t, 1/C per area is t/(ε ε₀) plus this one interface's inverse capacitance, and a capacitor's other interface adds its own. t counts from an arbitrary plane between the two sides, at the height 27.81 Å in the structure below, and each Å by which that plane is moved into the film adds 11.29/ε m²/F. A negative value only means that the film acts thinner than t. The added oxide thickness is the same quantity in Å of SiO₂. The channel's quantum capacitance is left out, and is a further term in series, which can be far larger.", "with_relaxed_ions": {"method": "r²SCAN+rVV10, on 3×3 k-points with 0.026 eV of Fermi–Dirac smearing. A charged sheet over the film draws in 3×10¹² holes per cm², and the values come from a straight line through the potential's change in the film. The ions relax in its field, at 0 K, with the film free along its normal and in shear but clamped in its plane. Constant forces cancel those that the first relaxation left.", "program": "Our DFT code (PAW, 500 eV)", "known_error": "The inverse capacitance depends on the model by several m²/F. Two of CaF₂ on Si(111), with 20 and 30 Å of Si, differ by 3.2. Four of SiO₂ on Si(001), with different bonding, were nearly 5 apart in a trial, which missed our bar of 2.9. The permittivity's error is unknown here. In thicker, unstrained crystalline films on metals it was a median of 4% from measurements, but four of five above 30 were 18 to 110% too high.", "warnings": ["Some of these results are doubtful; see the notes after them."], "why_null": "The film is too thin or uneven for one permittivity, which varies by 11% in its middle.", "errors_from_the_lines_bend_and_any_leak_alone": {"permittivity": 3.0, "inverse_capacitance_m2_per_F": 0.3}, "static_permittivity": null, "inverse_interface_capacitance_m2_per_F": 8.6, "added_oxide_thickness_A": 3.0, "notes_on_the_results": {"warnings": ["The gate stack's results may be inaccurate because the permittivity varies by 10.5% near the middle of the film. Use a thicker film of one material.", "So high a permittivity rests on a soft mode, and is very sensitive to the lattice and the temperature."]}}, "with_frozen_ions": {"method": "r²SCAN+rVV10, on 3×3 k-points with 0.026 eV of Fermi–Dirac smearing. A charged sheet over the film draws in 3×10¹² holes per cm², and the values come from a straight line through the potential's change in the film. The ions are frozen.", "program": "Our DFT code (PAW, 500 eV)", "known_error": "The inverse capacitance depends on the model by several m²/F. Two of CaF₂ on Si(111), with 20 and 30 Å of Si, differ by 3.2. Four of SiO₂ on Si(001), with different bonding, were nearly 5 apart in a trial, which missed our bar of 2.9. The permittivity's error is unknown here. In thicker, unstrained crystalline films on metals it was 5% too high on average.", "warnings": ["Some of these results are doubtful; see the notes after them."], "errors_from_the_lines_bend_and_any_leak_alone": {"permittivity": 0.05, "inverse_capacitance_m2_per_F": 0.2}, "electronic_permittivity": 4.37, "inverse_interface_capacitance_m2_per_F": 7.7, "added_oxide_thickness_A": 2.7, "notes_on_the_results": {"warnings": ["The gate stack's results may be inaccurate because the permittivity varies by 1.2% near the middle of the film. Use a thicker film of one material."]}}, "structure": {"about": "As relaxed above.", "cell_in_the_plane_A": [[8.033, 0.0], [0.0, 8.033]], "symbols": "Ge Ge Ge Ge Ge Ge Ge Ge Ge Ge Ge Ge Ge Ge Ge Ge Ge Ge Ge Ge Ge Ge Ge Ge Ge Ge Ge Ge Ge Ge Ge Ge Ge Ge Ge Ge Ge Ge Ge Ge Ge Ge Ge Ge Ge Ge Ge Ge Ge Ge Ge Ge Ge Ge Ge Ge Ge Ge Ge Ge H H H H H H H H O O O O Sr Sr Sr Sr O O O O Sr Sr O O O O Zr Zr Zr Zr O O O O Sr Sr O O O O Sr Sr O O O O Zr Zr Zr Zr O O O O Sr Sr O O O O Sr Sr O O O O Zr Zr Zr Zr O O O O Sr Sr O O O O Sr Sr", "positions_A": "0.69 4.02 27.09; 0.68 0.00 27.11; 3.34 0.00 27.11; 3.33 4.02 27.09; 0.14 6.03 25.74; 0.14 2.00 25.74; 3.87 6.03 25.74; 3.87 2.00 25.74; 2.01 6.03 24.17; 2.01 2.00 24.17; 6.03 6.03 24.47; 6.03 2.01 24.47; 2.01 4.02 22.81; 2.01 0.00 22.80; 6.02 0.00 23.02; 6.02 4.02 23.02; -0.05 4.02 21.51; -0.05 0.00 21.50; 4.07 0.00 21.51; 4.07 4.02 21.51; -0.04 6.02 20.10; -0.04 2.01 20.10; 4.05 6.02 20.10; 4.05 2.01 20.10; 2.01 6.02 18.73; 2.01 2.01 18.73; 6.02 6.02 18.66; 6.02 2.01 18.66; 2.01 4.02 17.31; 2.01 0.00 17.31; 6.02 0.00 17.26; 6.02 4.02 17.26; 0.01 4.02 15.88; 0.01 0.00 15.88; 4.01 0.00 15.88; 4.01 4.02 15.88; 0.01 6.03 14.47; 0.01 2.01 14.47; 4.01 6.03 14.47; 4.01 2.01 14.47; 2.01 6.03 13.06; 2.01 2.01 13.06; 6.02 6.03 13.07; 6.02 2.01 13.07; 2.01 4.02 11.65; 2.01 0.00 11.65; 6.02 0.00 11.66; 6.02 4.02 11.66; 0.00 4.02 10.26; 0.00 0.00 10.25; 4.02 0.00 10.25; 4.02 4.02 10.26; 0.00 6.02 8.85; 0.00 2.01 8.85; 4.02 6.02 8.85; 4.02 2.01 8.85; 2.01 6.02 7.47; 2.01 2.01 7.47; 6.02 6.02 7.47; 6.02 2.01 7.47; 2.01 4.83 6.50; 2.01 7.22 6.50; 2.01 3.21 6.50; 2.01 0.81 6.50; 6.02 4.83 6.50; 6.02 7.22 6.50; 6.02 0.81 6.50; 6.02 3.21 6.50; -0.36 4.02 28.52; -0.39 0.00 28.52; 4.41 0.00 28.51; 4.40 4.02 28.50; 6.03 6.01 28.51; 6.03 2.02 28.51; 3.81 4.02 43.31; 0.04 4.02 43.30; 6.01 6.26 43.44; 6.01 1.78 43.44; 2.00 5.78 43.45; 2.00 2.25 43.45; -0.22 0.00 43.32; 4.04 0.00 43.30; 1.45 0.00 41.55; -0.04 5.51 41.35; -0.04 2.52 41.35; 5.47 4.02 41.52; 1.96 6.03 41.39; 5.98 6.02 41.39; 5.98 2.02 41.39; 1.96 2.00 41.39; -1.55 0.00 41.19; 3.98 6.54 41.36; 3.98 1.49 41.36; 2.46 4.02 41.18; -0.08 4.02 39.26; 4.02 4.02 39.23; 1.98 6.23 39.27; 1.98 1.80 39.27; -2.04 5.85 39.26; -2.04 2.19 39.26; 3.95 0.00 39.25; 0.01 0.00 39.23; 5.52 0.00 37.29; 4.00 5.53 37.16; 4.00 2.50 37.16; 1.51 4.02 37.36; 6.00 6.02 37.16; 6.00 2.01 37.16; 1.99 6.03 37.17; 1.99 2.01 37.17; 2.48 0.00 37.01; -0.02 6.52 37.17; -0.02 1.52 37.17; -1.54 4.02 37.00; 3.98 4.02 35.08; 0.03 4.02 35.07; 1.98 5.83 35.09; 1.98 2.20 35.09; 6.01 6.18 35.05; 6.01 1.85 35.05; -0.06 0.00 35.10; 4.05 0.00 35.07; 1.53 0.00 33.16; -0.01 5.53 32.97; -0.01 2.51 32.97; 5.52 4.02 33.07; 2.01 6.03 32.98; 6.03 6.03 32.93; 6.03 2.00 32.93; 2.01 2.01 32.98; -1.50 0.00 32.82; 4.01 6.52 32.98; 4.01 1.52 32.99; 2.47 4.02 32.87; 0.20 4.02 30.99; 4.04 4.02 31.00; 1.96 6.16 30.92; 1.96 1.88 30.92; -2.08 5.90 30.81; -2.08 2.13 30.81; 3.85 0.00 30.98; 0.18 0.00 30.99"}, "run_times": ["r²SCAN+rVV10 relaxation of the stack in our DFT code (142 atoms): 503 s on 16 vCPUs (AMD EPYC).", "r²SCAN+rVV10 gating of the stack with frozen ions in our DFT code (142 atoms): 717 s on 16 vCPUs (AMD EPYC).", "r²SCAN+rVV10 gating of the stack with relaxed ions in our DFT code (142 atoms): 5,078 s on 32 vCPUs (AMD EPYC)."]}